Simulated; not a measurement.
{"property": "how strain changes a point defect's energies", "host": "wurtzite ZnO", "formula": "ZnO", "defect": "N on a site of O paired with Sn on a site of Zn", "symbol": "N_O–Sn_Zn", "method": "Plane-wave PAW DFT, in a supercell of 140 sites with one k-point away from Γ, Gaussian smearing of 0.01 eV and no symmetry, at 0 K and without vibrations, dispersion or spin–orbit coupling. Each charge starts from its own lowest site, structure and spin, which a search of many sites, rebonded shapes and random moves had found in r²SCAN and HSE06, without strain and with an older build. HSE06 relaxed the atoms to 0.005 eV/Å without strain, and to 0.01 at each strain of the series. DD-r²SCAN and r²SCAN each moved the atoms again, without strain. Each method has its own lattice and elastic constants, and its cutoff's middle is 510 eV in HSE06, 570 eV in DD-r²SCAN and 570 eV in r²SCAN. DD-r²SCAN is a dielectric-dependent global hybrid on r²SCAN, whose 23.1% of exact exchange is the inverse of r²SCAN's optical permittivity. Each relaxed cell was searched for lower electronic states. A strained one starts from the unstrained structure and magnetic order, so another form may come lower under strain. Dipoles come from the stress less the perfect supercell's, averaged over the defect's own symmetry. Charged formation energies have Kumagai and Oba's correction, with r²SCAN's static permittivity and its slope in the strain. Their dipoles take the band edge's own slope, in place of the program's estimated offset.", "known_error": "Against measurements, and as a share of their mean size, HSE06 missed the volumes of 12 dopants in Si, Ge, GaAs and diamond by 20% on average, the pressure shifts of 16 levels in Si, Ge, GaAs and InP by 19%, and the traceless dipoles of 6 defects in Si and diamond by 26%, with every clear sign right. Most of those levels' shifts are largely the band's own. No other host was checked, and so no oxide or nitride.", "definitions": "Strain and stress are positive in tension. The conventional cell's a lies along x and its b in the plane of x and y, and tensors are listed as xx, yy, zz, yz, xz and xy. The elastic dipole is minus the formation energy's slope in the strain, with the atoms' chemical potentials fixed. The relaxation volume is that energy's slope in the pressure, where 1 Å³ is 6.24 meV/GPa. It's the crystal's change of volume at a fixed number of sites. An atom's listed neighbours are only its nearest, and may leave out bonds that are over about a tenth longer. A charged defect's values depend on where its electrons go, and have the Fermi level tied to the valence band's top unless they name the conduction band. Where a strain splits either edge, dipoles and slopes take its mean, while the series takes the highest valence state and the lowest conduction one. Under biaxial strain the crystal is a film on the named plane with a free face, and under uniaxial stress a bar along the named direction with free sides, both by linear elasticity. Slopes are for the printed orientation under each equivalent plane or direction. The series takes at each sign the one that lowers the energy most, as if the defect could turn. The values hold only for the printed form and its copies under the host's symmetry. Any form on an unlike site or along an unlike bond (basal instead of along c, or the reverse) wasn't strained, though it can lie close in energy and have slopes of the other sign.", "notes": [], "host_crystal": {"space_group": "P6_3mc", "a_b_c_Å": {"HSE06": [3.249, 3.249, 5.221], "DD-r²SCAN": [3.226, 3.226, 5.176], "r²SCAN": [3.236, 3.236, 5.211]}, "volume_per_atom_Å3": {"HSE06": 11.94, "DD-r²SCAN": 11.66, "r²SCAN": 11.81}, "bulk_modulus_GPa": {"HSE06": 145, "DD-r²SCAN": 158, "r²SCAN": 150}, "elastic_constants_in_HSE06_GPa": {"C11": 213, "C12": 121, "C13": 105, "C33": 219, "C44": 43, "C66": 46}, "band_gap_eV": {"HSE06": 2.52, "DD-r²SCAN": 3.41, "r²SCAN": 1.26}, "gap_under_pressure_meV_per_GPa": {"HSE06": 16.1, "DD-r²SCAN": 15.4, "r²SCAN": 10.3}, "dipole_to_add_per_unit_charge_for_the_conduction_band_in_HSE06_eV": [1.6, 1.6, 3.6, 0.0, 0.0, 0.0]}, "states": [{"charge": 1, "net_spin_μB": 0, "structure_in_HSE06": {"point_group_within_0.1_Å": "m", "in_words": "One Sn has 1 N at 1.96 Å and 3 O at 1.99 to 2.00 Å, and lies on a site of Zn, which in the perfect crystal has 4 neighbours at a mean 1.98 Å. One N has 1 Sn at 1.96 Å and 3 Zn at 1.97 to 1.98 Å, and lies on a site of O, which in the perfect crystal has 4 neighbours at a mean 1.98 Å.", "nearest_atoms_Å": ["Sn 0.81 -0.47 0.30", "N -0.81 0.47 -0.29", "Zn -2.41 -0.49 0.35", "Zn -0.78 2.33 0.34", "Zn -0.81 0.47 -2.28", "O 0.90 -2.38 -0.27", "O 2.50 0.41 -0.27", "O 0.90 -0.52 2.30"]}, "Bader_charges_and_volumes_in_HSE06": "Sn +2.27 e and 12.8 Å³; N -1.54 e and 14.2 Å³; the perfect host's O -1.31 e and 13.4 Å³; the perfect host's Zn +1.31 e and 10.4 Å³", "elastic_dipole_eV": {"HSE06": [9.0, 8.9, 7.2, 0.0, 0.0, -0.1], "DD-r²SCAN": [9.7, 9.6, 7.9, 0.0, 0.0, -0.1], "r²SCAN": [9.8, 9.7, 8.3, 0.0, -0.1, -0.1]}, "relaxation_volume_Å3": {"HSE06": 9.2, "DD-r²SCAN": 9.1, "r²SCAN": 9.8}, "relaxation_volume_with_the_Fermi_level_at_the_conduction_band_Å3": {"HSE06": 11.8, "DD-r²SCAN": 11.6, "r²SCAN": 11.5}, "slopes_of_the_formation_energy": {"meV_per_%_of_biaxial_strain": {"(0 0 1)": {"HSE06": -110, "DD-r²SCAN": -112, "r²SCAN": -110}}, "meV_per_%_of_strain_under_uniaxial_stress": {"[1 0 0], [0 1 0]": {"HSE06": -32, "DD-r²SCAN": -31, "r²SCAN": -30}, "[1 1 0]": {"HSE06": -29, "DD-r²SCAN": -29, "r²SCAN": -28}}}}], "agreement_of_the_methods": "Each of the defect's volumes and slopes has 3 methods. Of the 5 that aren't close to zero, they agree on every sign, and their range is a median 4% of the largest size.", "series_in_HSE06": {"hydrostatic_pressure": {"volume_change_%": [-1.5, 0.0, 1.5], "pressure_GPa": [2.25, 0.0, -2.1], "band_gap_eV": [2.559, 2.524, 2.489], "charge_+1": {"change_in_formation_energy_meV": [127, 0, -123], "the_same_at_the_conduction_band_meV": [162, 0, -158], "mean_distance_from_Sn_to_its_1_nearest_N_Å": [1.954, 1.96, 1.966], "mean_distance_from_N_to_its_1_nearest_Sn_Å": [1.954, 1.96, 1.966]}}, "biaxial_strain_on_(0 0 1)": {"strain_%": [-2.0, -1.0, 0.0, 1.0, 2.0], "stress_GPa": [-4.88, -2.39, 0.0, 2.27, 4.43], "volume_change_per_unit_strain": 1.04, "band_gap_eV": [2.508, 2.519, 2.524, 2.523, 2.516], "rise_of_the_valence_top_beyond_its_mean_slope_meV": [2, 1, 0, 1, 3], "charge_+1": {"change_in_formation_energy_meV": [220, 110, 0, -111, -221], "the_same_at_the_conduction_band_meV": [204, 105, 0, -112, -229], "mean_distance_from_Sn_to_its_1_nearest_N_Å": [1.952, 1.956, 1.96, 1.965, 1.97], "mean_distance_from_N_to_its_1_nearest_Sn_Å": [1.952, 1.956, 1.96, 1.965, 1.97]}}, "uniaxial_stress_along_[1 0 0]_unless_another_is_named": {"strain_%": [-1.0, 0.0, 1.0], "stress_GPa": [-1.33, 0.0, 1.3], "volume_change_per_unit_strain": 0.29, "band_gap_eV": [2.506, 2.524, 2.507], "rise_of_the_valence_top_beyond_its_mean_slope_meV": [17, 0, 16], "charge_+1": {"direction": ["[1 1 0]", null, "[1 0 0]"], "change_in_formation_energy_meV": [46, 0, -16], "the_same_at_the_conduction_band_meV": [28, 0, -33], "mean_distance_from_Sn_to_its_1_nearest_N_Å": [1.959, 1.96, 1.961], "mean_distance_from_N_to_its_1_nearest_Sn_Å": [1.959, 1.96, 1.961]}}}, "run_times": ["HSE06 relaxation and search for lower states of the perfect supercell, in the DFT code (140 atoms): 24 s on one H200.", "HSE06 relaxation and search for lower states, in the DFT code (140 atoms): 27 s on one H100.", "HSE06 relaxations and searches for lower states under strain of the perfect supercell, in the DFT code (140 atoms): 40 s on one H100.", "HSE06 relaxations and searches for lower states under strain of the perfect supercell, in the DFT code, 3 runs (140 atoms): 40 to 72 s each on one H200.", "HSE06 relaxations and searches for lower states under strain, in the DFT code (140 atoms): 160 s on one H100.", "DD-r²SCAN relaxation and search for lower states of the perfect supercell, in the DFT code (140 atoms): 31 s on one H200.", "DD-r²SCAN relaxation and search for lower states, in the DFT code (140 atoms): 35 s on one H100.", "r²SCAN relaxation and search for lower states of the perfect supercell, in the DFT code (140 atoms): 112 s on 8 vCPUs (AMD EPYC).", "r²SCAN relaxation and search for lower states, in the DFT code (140 atoms): 156 s on 8 vCPUs (AMD EPYC 9755)."]}